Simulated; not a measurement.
{"property": "nucleation of a metal on a surface: a small cluster, flat against heaped", "metal": "In", "atoms": 6, "substrate": "Pt(111)", "series": ["In clusters on Pt(111), by the number of atoms", "Clusters of 6 atoms on Pt(111), by the metal", "Clusters of 6 In atoms, by the substrate"], "slab": "The slab was cut from the bulk crystal, and its lowest 32 atoms are held. Its cell has 64 atoms.", "method": "Plane-wave PAW DFT, with a dipole correction, a 3×3 k-mesh and 0.15 eV of Gaussian smearing, from which the energies are extrapolated to none. r²SCAN+rVV10 (cutoff 570 eV) chose the structures. RPBE (420 eV) and PBEsol (420 eV) relaxed those again wherever they give a value, with no wider search. Each of these has its own lattice constant. In the DFT code each final energy had a search for lower electronic states with collinear spins, which doesn't try every magnetic order. There is no spin–orbit, zero-point or thermal term, and no vibrations were calculated. The free atom is in each method's lowest state, which needn't be the real atom's.", "search": "The learned potentials PET-MAD-S v1.6.0 and PET-OMat-S v1.0.0 (with D3) relaxed 240 random, grown and altered starts, and any that split or came within 4.3 Å of its periodic image was dropped. r²SCAN+rVV10 at 450 eV on a 2×2 k-mesh shifted off Γ began to relax 15 of their low structures, and went on with 8, of which 3 had the full settings. A potential also chose some of the relaxations' steps, but every structure here ends on DFT's own forces (at most 0.06 eV/Å, or 0.08 in the other relaxed methods).", "definitions": "A cluster is heaped if an atom sits on top of others, or stands over 1.2 Å above one and clearly further from the slab, so an upright one counts. Any other is called flat, and can be tilted, puckered or even three-dimensional. Either may be a saddle. One under which a bond of the slab has parted counts apart, as reacted. Reactions, alloying and defects weren't searched for. But for their difference, the energies are of the lower of flat and heaped, and a positive binding is a gain.", "known_errors": "This method missed our own marks against measurements. In r²SCAN+rVV10, dimers' binding on metals had a median error of 47% (0.09 eV; always guessing the measured median gives 34%), too strong in 6 of 14, with the right sign in 10 of 11 changes over 0.1 eV. Lone atoms' binding, nearly all on metals, had a median error of 26% (0.53 eV; always guessing the measured median gives 15%), too strong in 21 of 26, with the right sign in 48 of 62 changes over 0.1 eV. Whether the flat cluster of six is the lower gave the observed wetting in 50 of 59 pairs, and wrongly said 'wets' in 9 and 'does not wet' in 0, while guessing that metals alone are wetted gets 50. No nitride, silica or passivated face was among these. A search of twice the effort from another seed, on 25 random pairs of this sort, ended over 0.1 eV lower for 8 of 129 structures and as much higher for 1 (by at most 1.2 eV, or 11% of that one's binding against free atoms). It found 6 forms that the first hadn't, and missed 3. With a denser mesh (and a metal one layer thicker) or a wider sheet, the binding per atom of 12 clusters of four against free atoms moved by at most 0.09 eV (2%). Heaped less flat moved by at most 0.11 eV (10% of its mean size), but for one case whose new search missed the lowest heap, by 2.0 eV.", "doubts": ["Some of these results are doubtful; see the notes after them."], "energies_eV": {"heaped less flat, for the whole cluster (positive if flat is lower)": {"r²SCAN+rVV10": 1.4, "RPBE": 1.08, "PBEsol": 1.2}, "binding per atom, against lone adatoms": {"r²SCAN+rVV10": -0.13, "RPBE": -0.19, "PBEsol": -0.13}, "binding of the last atom, against a lone adatom": {"r²SCAN+rVV10": -0.2, "RPBE": -0.3, "PBEsol": -0.2}, "binding per atom, against free atoms": {"r²SCAN+rVV10": 4.05, "RPBE": 3.07, "PBEsol": 3.92}, "binding against two clusters, of 4 and 2 atoms": {"r²SCAN+rVV10": -0.26, "RPBE": -0.43, "PBEsol": -0.27}, "binding against two clusters, of 3 and 3 atoms": {"r²SCAN+rVV10": -0.32, "RPBE": -0.51, "PBEsol": -0.32}}, "agreement_on_the_sign": {"heaped less flat, for the whole cluster (positive if flat is lower)": "all 3 methods agree", "binding per atom, against lone adatoms": "all 3 methods agree"}, "structures_in_r²SCAN+rVV10": {"surface_cell_ang": [[11.1, 0.0], [5.55, 9.62]], "flat": {"shape": "planar", "raised_atoms": 0, "distances_between_neighbours_ang": [3.19, 3.24, 3.28, 3.3, 3.37], "each_atom's_nearest_in_the_slab_ang": ["Pt 2.70, Pt 2.71, Pt 2.85", "Pt 2.67, Pt 2.72, Pt 2.87", "Pt 2.72, Pt 2.79, Pt 2.80", "Pt 2.69, Pt 2.78, Pt 2.79", "Pt 2.67, Pt 2.73, Pt 2.88", "Pt 2.66, Pt 2.80, Pt 2.81"], "heights_over_the_clean_slab's_highest_atom_but_H_ang": [2.28, 2.29, 2.32, 2.29, 2.27, 2.3], "largest_move_of_a_slab_atom_but_H_ang": 0.12, "bader_charge_e": 3.07, "atoms'_Hirshfeld_moments_muB": [0.0, 0.0, 0.0, 0.0, 0.0, 0.0], "moment_of_the_cell_muB": 0.0, "work_function_eV": 4.59, "binding_within_the_cluster_lifted_off_and_frozen_eV": 6.58, "binding_of_that_frozen_cluster_to_the_slab_eV": 17.7, "distance_to_its_periodic_image_ang": 4.4, "atoms_from_its_middle_ang": ["In -3.65 -0.04 -0.01", "In -0.95 3.00 0.00", "In -0.78 -1.61 0.03", "In 2.20 -0.19 0.00", "In 0.90 -4.33 -0.02", "In 2.28 3.17 0.01"], "nearest_slab_atoms_ang": ["Pt 3.49 3.90 -2.25", "Pt 0.68 -5.76 -2.26", "Pt -2.12 3.91 -2.23", "Pt 3.50 -0.93 -2.24", "Pt -4.89 -0.94 -2.23", "Pt -3.49 1.50 -2.23", "Pt -2.11 -0.93 -2.24", "Pt -0.71 1.48 -2.25", "Pt 2.12 -3.31 -2.24", "Pt 2.09 1.48 -2.22", "Pt 0.69 -0.91 -2.24", "Pt -0.72 -3.33 -2.19", "Pt 0.68 3.91 -2.18"]}, "heaped": {"shape": "three-dimensional", "raised_atoms": 1, "distances_between_neighbours_ang": [3.08, 3.1, 3.13, 3.13, 3.23, 3.27, 3.33, 3.47, 3.52], "each_atom's_nearest_in_the_slab_ang": ["Pt 2.66, Pt 2.77, Pt 2.78", "Pt 2.61, Pt 2.80, Pt 2.82", "Pt 2.69, Pt 2.70, Pt 2.85", "Pt 2.61, Pt 2.79, Pt 2.82", "Pt 4.36", "Pt 2.61, Pt 2.80, Pt 2.83"], "heights_over_the_clean_slab's_highest_atom_but_H_ang": [2.29, 2.28, 2.26, 2.26, 4.25, 2.29], "largest_move_of_a_slab_atom_but_H_ang": 0.13, "bader_charge_e": 2.74, "atoms'_Hirshfeld_moments_muB": [0.0, 0.0, 0.0, 0.0, 0.0, 0.0], "moment_of_the_cell_muB": 0.0, "work_function_eV": 4.31, "binding_within_the_cluster_lifted_off_and_frozen_eV": 7.97, "binding_of_that_frozen_cluster_to_the_slab_eV": 14.91, "distance_to_its_periodic_image_ang": 4.5, "atoms_from_its_middle_ang": ["In -1.46 -0.16 -0.31", "In 1.49 -1.99 -0.33", "In -4.26 -1.78 -0.34", "In 3.18 0.88 -0.34", "In 0.88 0.36 1.65", "In 0.16 2.69 -0.32"], "nearest_slab_atoms_ang": ["Pt 4.32 1.59 -2.58", "Pt 0.09 4.00 -2.57", "Pt 1.49 -3.32 -2.57", "Pt -2.70 -0.87 -2.55", "Pt -4.07 -3.29 -2.56", "Pt -5.48 -0.83 -2.55", "Pt -1.30 1.57 -2.48", "Pt 0.09 -0.87 -2.51", "Pt 2.88 -0.87 -2.49", "Pt 1.50 1.56 -2.50"]}}, "lone_adatom": {"binding_against_the_free_atom_eV": {"r²SCAN+rVV10": 4.17, "RPBE": 3.26, "PBEsol": 4.05}, "in_r²SCAN+rVV10": {"each_atom's_nearest_in_the_slab_ang": ["Pt 2.72, Pt 2.72, Pt 2.72"], "heights_over_the_clean_slab's_highest_atom_but_H_ang": [2.22], "largest_move_of_a_slab_atom_but_H_ang": 0.07, "bader_charge_e": 0.66, "atoms'_Hirshfeld_moments_muB": [0.0], "moment_of_the_cell_muB": 0.0, "work_function_eV": 5.28}}, "free_atom's_unpaired_electrons": {"r²SCAN+rVV10": 1.0, "RPBE": 1.0, "PBEsol": 1.0}, "clean_slab_in_r²SCAN+rVV10": {"work_function_eV": 5.83}, "other_runs": "Those of the lone adatom, the clean slab and the other references are in this pair's record of two atoms, and each smaller cluster's in its own.", "notes_on_the_results": {"doubts": ["With 5 and 6 In a learned potential gave a lower structure that came too near its periodic image, such as an endless chain, so a larger cell may hold a lower and longer shape.", "The program questioned the state or energy of the lone adatom in r²SCAN+rVV10 (unconfirmed_nonmagnetic_state), the flat cluster of 5 in r²SCAN+rVV10 (unconfirmed_nonmagnetic_state), the heaped cluster of 5 in r²SCAN+rVV10 (unconfirmed_nonmagnetic_state), the flat cluster in r²SCAN+rVV10 (unconfirmed_nonmagnetic_state), the heaped cluster in r²SCAN+rVV10 (unconfirmed_nonmagnetic_state) and the clean slab in r²SCAN+rVV10 (unconfirmed_nonmagnetic_state)."]}, "run_times": ["search for a cluster's structures on the learned potential PET-MAD-S v1.6.0 (70 atoms): 580 s on 8 vCPUs (AMD EPYC).", "search for a cluster's structures on the learned potential PET-OMat-S v1.0.0 (70 atoms): 304 s on 8 vCPUs (AMD EPYC).", "r²SCAN+rVV10 points of a first look at a cluster (first steps chosen on PET-MAD-S v1.6.0, corrected to them), in the DFT code, 13 runs (70 atoms): 18 to 30 s each on one H100.", "r²SCAN+rVV10 points of a first look at a cluster (first steps chosen on PET-OMat-S v1.0.0, corrected to them), in the DFT code, 2 runs (70 atoms): 17 s each on one H100.", "r²SCAN+rVV10 points that relax a cluster (first steps chosen on PET-MAD-S v1.6.0, corrected to them), in the DFT code, 2 runs (70 atoms): 30 to 54 s each on one H100.", "r²SCAN+rVV10 points that relax a cluster (first steps chosen on PET-OMat-S v1.0.0, corrected to them), in the DFT code (70 atoms): 27 s on one H100.", "r²SCAN+rVV10 points that relax a cluster, with the search for lower states (first steps chosen on PET-MAD-S v1.6.0, corrected to them), in the DFT code, 3 runs (70 atoms): 78 to 93 s each on one H100.", "RPBE points that relax a cluster, with the search for lower states (first steps chosen on PET-MAD-S v1.6.0, corrected to them), in the DFT code, 2 runs (70 atoms): 35 to 38 s each on one H100.", "PBEsol points that relax a cluster, with the search for lower states (first steps chosen on PET-MAD-S v1.6.0, corrected to them), in the DFT code, 2 runs (70 atoms): 29 to 39 s each on one H100.", "r²SCAN+rVV10 single points of a cluster lifted off its slab, with the search for lower states, in the DFT code, 2 runs (6 atoms): 16 to 19 s each on one H100."]}